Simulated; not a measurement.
{"material": "P-4m2 AlGaAs₂(100) [zincblende (110)] on R-3m Ba₃P₂O₈(0001)", "family": "junctions of semiconductors and insulators", "design": {"substrate": "Ba3P2O8", "film": "AlGaAs2", "fit": 1}, "method": "One abrupt interface between two stoichiometric slabs in vacuum, at 0 K, with the film strained to the substrate. Indices are on the axes of each space group's standard setting. Each crystal was relaxed beforehand in r²SCAN+rVV10 in VASP. The learned potential PET-MAD ranked its faces and endings, and with D3 chose the arrangement, and but for magnetic metals and some other magnets set the film's thinning and inner displacements and each slab's far face, which DFT holds as they are. r²SCAN+rVV10 in our DFT code (PAW, 480 eV, dipole correction) relaxed up to 6 Å on each side of the interface, and the same atoms of each slab alone, for up to three pairs of endings. The values are those of the pair with the highest work of separation less the cost of its two cuts, which is the potential's less what the bare slabs gain in DFT. Band edges are those of the unstrained bulk crystals in HSE06, plus any spin–orbit shift from r²SCAN in VASP, lined up by the atoms' potentials in each slab's middle, and followed to the interface along any field there.", "check_against_measurements": {"summary": "The valence offsets were compared with published measurements on 103 pairs, whatever face was measured, and the conduction offsets on 40, many of them derived from measured gaps. They were 0.91 and 0.93 eV off (root mean square). Half of the valence offsets were within 0.38 eV, but 19 missed by over 1 eV, and the worst by 3.9 eV. Sorted afterwards, those with a face that is said to be made neutral by a partly filled plane, or with a warning of a field, did no better than predicting no change, and those with a gap of over 6 eV were about 1.2 eV off. The work and the dipole are unchecked. About a fifth of the library was added after this comparison: most of its magnets, ordered alloys and semimetals, every crystal of over 24 atoms, and those with Pr, Nd or a noble gas.", "properties": {"valence offset": {"bar": "missed, with a mean error in a change of 0.92 eV, against a bar of 0.35 and 1.76 for predicting no change", "least_change_taken_as_resolved": "0.95 eV"}, "conduction offset": {"bar": "missed, with a mean error in a change of 0.70 eV, against a bar of 0.35 and 1.42 for predicting no change", "least_change_taken_as_resolved": "0.95 eV"}}}, "known_limit": "Our DFT code often warns that a k-mesh, which is shifted off Γ, lacks the crystal's symmetry. For 107 bulk crystals with that warning, the HSE06 gaps were within 0.1 eV of VASP's. Its effect on the slabs is untested.", "warnings": ["Under this face, AlGaAs₂'s ordered cell has planes with unlike shares of Ga and Al, where a random alloy's are alike. So its bare levels and the values belong to this ordering and ending, and needn't be the alloy's.", "AlGaAs₂ is a small ordered cell, which stands for a crystal whose mixed atoms are usually disordered. Its gap and band edges may differ from a random one's by a few tenths of an eV.", "Nothing tests how far the two crystals would react in time, or whether this interface could be grown. Other faces, endings or oxygen contents can give very different values."], "substrate": {"formula": "Ba3P2O8", "space_group": "R-3m", "lattice_lengths_A": [5.575, 5.575, 20.902], "face": "(0001)", "cells_in_the_ending": 1, "outer_planes_before_relaxing": "Ba, O₃ at 0.5 Å, P at 1.1 Å, BaO₂ at 2.6 Å", "on_the_relaxed_bare_face": "each element's outermost atom lies at a depth of 0.0 Å for Ba, 0.4 Å for O and 0.9 Å for P", "hse06_gap_eV": 7.06, "r2scan_rvv10_gap_without_spin_orbit_coupling_eV": 5.98, "spin_orbit_coupling_included": true, "bare_ionisation_energy_eV": 5.31, "bare_electron_affinity_eV": -1.75}, "film": {"formula": "AlGaAs2", "space_group": "P-4m2", "lattice_lengths_A": [3.996, 3.996, 5.672], "face": "(100)", "cells_in_the_ending": 1, "outer_planes_before_relaxing": "AlAs, GaAs at 2.0 Å", "on_the_relaxed_bare_face": "each element's outermost atom lies at a depth of 0.0 Å for As, 0.7 Å for Al and 2.2 Å for Ga", "note": "The lattice lengths are the unstrained crystal's, and the bare levels the strained film's.", "hse06_gap_eV": 1.75, "r2scan_rvv10_gap_without_spin_orbit_coupling_eV": 1.46, "spin_orbit_coupling_included": true, "bare_ionisation_energy_eV": 5.31, "bare_electron_affinity_eV": 3.56}, "fit": "5 cells of AlGaAs₂(100) on 4 of Ba₃P₂O₈(0001), with [001] along [1-210], in 107.7 Å² and 276 atoms; the film is strained by −1.7% and −3.3% in the plane and +1.4% along its normal", "values": {"valence_offset_eV": 0.36, "conduction_offset_eV": -4.95, "work_of_separation_J_per_m2": 0.22, "shortest_distance_across_A": 3.46, "interface_dipole_eV": 0.36, "alignment": "straddling (type I), with the lower conduction edge in AlGaAs₂ and the higher valence edge in AlGaAs₂"}, "standard_errors": {"valence_offset_eV": 0.07, "conduction_offset_eV": 0.07, "interface_dipole_eV": 0.02, "shortest_distance_across_A": 0.01}, "definitions": {"valence_offset_eV": "The film's valence edge less the substrate's.", "conduction_offset_eV": "The film's conduction edge less the substrate's.", "work_of_separation_J_per_m2": "The energy to part the interface into two relaxed slabs, with the film still strained.", "shortest_distance_across_A": "The shortest distance between an atom of the substrate and one of the film.", "interface_dipole_eV": "How far joining raises the film's levels against the substrate's, from where a common vacuum level puts them.", "standard_errors": "Rough allowances for tied endings, a field in a slab, charge in r²SCAN's bands or a semimetal's gap on the k-mesh. They aren't statistical, and leave out the method's own error."}, "search": ["the learned potential PET-MAD, with D3's dispersion, relaxed 32 placings of 2 pairs of endings, and has a work of separation of 0.27 J/m² for this one", "Ba₃P₂O₈ ends, before relaxing and in one cell of its face, in Ba, O₃ at 0.5 Å, P at 1.1 Å, BaO₂ at 2.6 Å", "AlGaAs₂ ends, before relaxing and in one cell of its face, in AlAs, GaAs at 2.0 Å", "AlGaAs₂'s indices are on its ordered cell's axes, and its (100) is the (110) face of its parent zincblende"], "other_endings": ["in the same DFT with AlGaAs₂ ending in GaAs, AlAs at 2.0 Å, which ranks 0.01 J/m² behind: valence offset +0.21 eV, conduction offset −5.10 eV, dipole +0.33 eV and work of separation 0.21 J/m², with a bare ionisation energy of 5.43 eV for AlGaAs₂ and As–Ba nearest across (its joined cell's furthest atom, of Ga, moved 0.68 Å)", "another pair of endings ties with the first, in this ranking or in the potential's alone, so its values could have come first"], "bonding": "shortest distance across 3.46 Å (As–O, the film's atom first); contacts within 1.17 times their covalent radii and 0.7 Å of both atoms' shortest: As–Ba 3.7 per nm² at 3.47–3.67 Å, Al–Ba 0.9 per nm² at 3.88 Å", "structure": {"cell_A": [[5.575, 0.0, 0.0], [0.0, 19.312, 0.0], [0.0, 0.0, 60.48]], "symbols": "Ba O O O P O Ba O P O O O Ba Ba O O O P O Ba O P O O O Ba Ba O O O P O Ba O P O O O Ba Ba O O O P O Ba O P O O O Ba Ba O O O P O Ba O P O O O Ba Ba O O O P O Ba O P O O O Ba Ba O O O P O Ba O P O O O Ba Ba O O O P O Ba O P O O O Ba Ba O O O P O Ba O P O O O Ba Ba O O O P O Ba O P O O O Ba Ba O O O P O Ba O P O O O Ba Ba O O O P O Ba O P O O O Ba Ga As Al As Ga As Al As Ga As Al As Ga As Al As Ga As Al As Ga As Al As Ga As Al As Ga As Al As Ga As Al As Ga As Al As Ga As Al As Ga As Al As Ga As Al As Ga As Al As Ga As Al As Ga As Al As Ga As Al As Ga As Al As Ga As Al As Ga As Al As Ga As Al As Ga As Al As Ga As Al As Ga As Al As Ga As Al As Ga As Al As Ga As Al As Ga As Al As Ga As Al As Ga As Al As", "substrate_atoms": 156, "positions_from_the_learned_potential_A": [[2.79, 4.83, 7.82], [4.04, 2.33, 8.26], [1.53, 2.34, 8.26], [2.78, 0.16, 8.25], [2.79, 1.61, 8.79], [2.78, 1.6, 10.34], [0.0, 3.22, 10.29], [2.79, 4.83, 10.35], [2.79, 4.83, 11.89], [1.53, 4.1, 12.41], [4.05, 4.1, 12.41], [0.0, 1.45, 12.41], [2.79, 1.61, 12.95], [5.58, 3.22, 14.68], [1.26, 0.73, 15.22], [4.32, 0.73, 15.22], [2.79, 3.37, 15.22], [2.79, 4.83, 15.75], [0.0, 0.0, 17.28], [2.79, 1.61, 17.3], [5.58, 3.22, 17.31], [-0.0, 3.22, 18.85], [4.32, 2.49, 19.38], [1.26, 2.49, 19.38], [0.0, 4.67, 19.38], [0.0, 0.0, 19.92], [2.79, 1.61, 21.64], [1.25, 3.95, 22.15], [4.31, 3.95, 22.14], [5.57, 1.76, 22.14], [5.57, 3.22, 22.67], [5.55, 3.22, 24.2], [0.03, 19.29, 24.29], [2.73, 1.56, 24.21], [2.78, 1.6, 25.76], [1.54, 0.88, 26.34], [4.05, 0.89, 26.27], [2.79, 3.06, 26.26], [5.55, 3.2, 26.73], [0.0, 9.65, 7.82], [1.26, 7.16, 8.26], [4.32, 7.17, 8.26], [5.57, 4.99, 8.25], [5.57, 6.44, 8.79], [5.57, 6.43, 10.34], [2.79, 8.05, 10.29], [0.0, 9.65, 10.35], [0.0, 9.66, 11.89], [4.32, 8.93, 12.41], [1.26, 8.93, 12.41], [2.79, 6.28, 12.41], [0.0, 6.44, 12.95], [2.79, 8.05, 14.68], [4.05, 5.56, 15.22], [1.53, 5.56, 15.22], [5.58, 8.2, 15.22], [-0.0, 9.66, 15.75], [2.79, 4.83, 17.28], [5.58, 6.44, 17.3], [2.79, 8.05, 17.31], [2.79, 8.05, 18.85], [1.53, 7.32, 19.38], [4.05, 7.32, 19.38], [2.79, 9.5, 19.38], [2.79, 4.83, 19.92], [5.58, 6.44, 21.64], [4.05, 8.78, 22.15], [1.53, 8.78, 22.15], [2.79, 6.59, 22.14], [2.79, 8.05, 22.68], [2.79, 8.04, 24.21], [2.78, 4.85, 24.29], [0.03, 6.44, 24.25], [5.58, 6.44, 25.79], [4.31, 5.72, 26.31], [1.25, 5.72, 26.35], [5.57, 7.89, 26.32], [2.79, 8.06, 26.79], [2.79, 14.48, 7.82], [4.04, 11.99, 8.26], [1.53, 12.0, 8.26], [2.78, 9.82, 8.25], [2.79, 11.27, 8.79], [2.78, 11.26, 10.34], [0.0, 12.88, 10.29], [2.79, 14.48, 10.35], [2.79, 14.48, 11.89], [1.53, 13.76, 12.41], [4.05, 13.76, 12.41], [0.0, 11.11, 12.41], [2.79, 11.27, 12.95], [5.58, 12.88, 14.68], [1.26, 10.38, 15.22], [4.32, 10.38, 15.22], [2.79, 13.03, 15.22], [2.79, 14.48, 15.75], [0.0, 9.66, 17.28], [2.79, 11.27, 17.3], [5.58, 12.88, 17.31], [-0.0, 12.88, 18.85], [4.32, 12.15, 19.38], [1.26, 12.15, 19.38], [0.0, 14.33, 19.38], [0.0, 9.66, 19.92], [2.79, 11.27, 21.64], [1.25, 13.6, 22.15], [4.3, 13.61, 22.15], [5.56, 11.42, 22.15], [5.56, 12.88, 22.68], [5.55, 12.88, 24.21], [0.01, 9.65, 24.29], [2.73, 11.25, 24.22], [2.77, 11.26, 25.77], [1.52, 10.55, 26.33], [4.03, 10.54, 26.28], [2.78, 12.72, 26.29], [5.54, 12.88, 26.76], [0.0, 19.31, 7.82], [1.26, 16.82, 8.26], [4.32, 16.83, 8.26], [5.57, 14.65, 8.25], [5.57, 16.09, 8.79], [5.57, 16.09, 10.34], [2.79, 17.71, 10.29], [0.0, 19.31, 10.35], [0.0, 0.0, 11.89], [4.32, 18.59, 12.41], [1.26, 18.59, 12.41], [2.79, 15.94, 12.41], [0.0, 16.09, 12.95], [2.79, 17.7, 14.68], [4.05, 15.21, 15.22], [1.53, 15.21, 15.22], [5.58, 17.86, 15.22], [-0.0, 19.31, 15.75], [2.79, 14.48, 17.28], [5.58, 16.09, 17.3], [2.79, 17.7, 17.31], [2.79, 17.7, 18.85], [1.53, 16.98, 19.38], [4.05, 16.98, 19.38], [2.79, 19.16, 19.38], [2.79, 14.48, 19.92], [5.58, 16.09, 21.64], [4.06, 18.43, 22.15], [1.54, 18.43, 22.16], [2.8, 16.25, 22.15], [2.8, 17.7, 22.69], [2.81, 17.69, 24.22], [2.76, 14.5, 24.29], [0.07, 16.13, 24.24], [0.03, 16.1, 25.79], [4.33, 15.38, 26.27], [1.26, 15.36, 26.35], [0.02, 17.54, 26.35], [2.84, 17.7, 26.81], [2.67, 11.45, 51.93], [1.48, 13.39, 52.66], [0.33, 13.39, 50.48], [4.46, 11.46, 50.33], [3.08, 11.46, 48.32], [1.63, 13.39, 48.37], [0.32, 13.39, 46.32], [4.46, 11.46, 46.32], [3.1, 11.47, 44.29], [1.66, 13.41, 44.29], [0.32, 13.39, 42.27], [4.46, 11.46, 42.27], [3.1, 11.47, 40.24], [1.66, 13.41, 40.24], [0.32, 13.39, 38.21], [4.46, 11.46, 38.21], [3.1, 11.47, 36.19], [1.66, 13.41, 36.19], [0.3, 13.41, 34.19], [4.45, 11.48, 34.14], [3.12, 11.48, 32.07], [1.67, 13.42, 32.17], [5.43, 13.42, 30.61], [4.23, 11.49, 29.86], [2.67, 15.32, 51.93], [1.48, 17.25, 52.66], [0.33, 17.25, 50.48], [4.46, 15.32, 50.33], [3.08, 15.32, 48.32], [1.63, 17.25, 48.37], [0.32, 17.25, 46.32], [4.46, 15.32, 46.32], [3.1, 15.34, 44.29], [1.66, 17.27, 44.29], [0.32, 17.25, 42.27], [4.46, 15.32, 42.27], [3.1, 15.34, 40.24], [1.66, 17.27, 40.24], [0.32, 17.25, 38.21], [4.46, 15.32, 38.21], [3.1, 15.34, 36.19], [1.66, 17.27, 36.19], [0.31, 17.26, 34.18], [4.44, 15.34, 34.14], [3.14, 15.34, 32.04], [1.67, 17.26, 32.15], [5.46, 17.24, 30.54], [4.25, 15.33, 29.82], [2.67, 19.18, 51.93], [1.48, 1.8, 52.66], [0.33, 1.8, 50.48], [4.46, 19.18, 50.33], [3.08, 19.18, 48.32], [1.63, 1.8, 48.37], [0.32, 1.8, 46.32], [4.46, 19.18, 46.32], [3.1, 19.2, 44.29], [1.66, 1.82, 44.29], [0.32, 1.8, 42.27], [4.46, 19.18, 42.27], [3.1, 19.2, 40.24], [1.66, 1.82, 40.24], [0.32, 1.8, 38.21], [4.46, 19.18, 38.21], [3.1, 19.2, 36.19], [1.66, 1.82, 36.19], [0.3, 1.81, 34.19], [4.44, 19.19, 34.14], [3.13, 19.18, 32.05], [1.67, 1.8, 32.17], [5.46, 1.8, 30.57], [4.27, 19.19, 29.86], [2.67, 3.73, 51.93], [1.48, 5.66, 52.66], [0.33, 5.66, 50.48], [4.46, 3.73, 50.33], [3.08, 3.73, 48.32], [1.63, 5.67, 48.37], [0.32, 5.67, 46.32], [4.46, 3.73, 46.32], [3.1, 3.75, 44.29], [1.66, 5.68, 44.29], [0.32, 5.67, 42.27], [4.46, 3.73, 42.27], [3.1, 3.75, 40.24], [1.66, 5.68, 40.24], [0.32, 5.67, 38.21], [4.46, 3.73, 38.21], [3.1, 3.75, 36.19], [1.66, 5.68, 36.19], [0.31, 5.69, 34.18], [4.46, 3.75, 34.15], [3.1, 3.74, 32.1], [1.69, 5.69, 32.15], [5.51, 5.66, 30.52], [4.24, 3.74, 29.9], [2.67, 7.59, 51.93], [1.48, 9.52, 52.66], [0.33, 9.53, 50.48], [4.46, 7.59, 50.33], [3.08, 7.6, 48.32], [1.63, 9.53, 48.37], [0.32, 9.53, 46.32], [4.46, 7.59, 46.32], [3.1, 7.61, 44.29], [1.66, 9.55, 44.29], [0.32, 9.53, 42.27], [4.46, 7.59, 42.27], [3.1, 7.61, 40.24], [1.66, 9.55, 40.24], [0.32, 9.53, 38.21], [4.46, 7.59, 38.21], [3.1, 7.61, 36.19], [1.66, 9.55, 36.19], [0.31, 9.55, 34.18], [4.45, 7.62, 34.14], [3.14, 7.62, 32.05], [1.68, 9.54, 32.15], [5.5, 9.59, 30.52], [4.33, 7.62, 29.88]], "relaxed_positions_A": [[2.79, 4.83, 7.82], [4.04, 2.33, 8.26], [1.53, 2.34, 8.26], [2.78, 0.16, 8.25], [2.79, 1.61, 8.79], [2.78, 1.6, 10.34], [0.0, 3.22, 10.29], [2.79, 4.83, 10.35], [2.79, 4.83, 11.89], [1.53, 4.1, 12.41], [4.05, 4.1, 12.41], [0.0, 1.45, 12.41], [2.79, 1.61, 12.95], [5.58, 3.22, 14.68], [1.26, 0.73, 15.22], [4.32, 0.73, 15.22], [2.79, 3.37, 15.22], [2.79, 4.83, 15.75], [0.0, 0.0, 17.28], [2.79, 1.61, 17.3], [5.58, 3.22, 17.31], [0.0, 3.22, 18.85], [4.32, 2.49, 19.38], [1.26, 2.49, 19.38], [0.0, 4.67, 19.38], [0.0, 0.0, 19.92], [2.79, 1.61, 21.64], [1.26, 3.95, 22.17], [4.3, 3.95, 22.17], [5.57, 1.76, 22.17], [5.57, 3.22, 22.69], [5.56, 3.22, 24.23], [0.03, 19.29, 24.31], [2.74, 1.57, 24.26], [2.78, 1.6, 25.8], [1.54, 0.88, 26.38], [4.05, 0.88, 26.32], [2.79, 3.06, 26.31], [5.57, 3.21, 26.72], [0.0, 9.65, 7.82], [1.26, 7.16, 8.26], [4.32, 7.17, 8.26], [5.57, 4.99, 8.25], [5.57, 6.44, 8.79], [5.57, 6.43, 10.34], [2.79, 8.05, 10.29], [0.0, 9.65, 10.35], [0.0, 9.66, 11.89], [4.32, 8.93, 12.41], [1.26, 8.93, 12.41], [2.79, 6.28, 12.41], [0.0, 6.44, 12.95], [2.79, 8.05, 14.68], [4.05, 5.56, 15.22], [1.53, 5.56, 15.22], [5.58, 8.2, 15.22], [0.0, 9.66, 15.75], [2.79, 4.83, 17.28], [5.58, 6.44, 17.3], [2.79, 8.05, 17.31], [2.79, 8.05, 18.85], [1.53, 7.32, 19.38], [4.05, 7.32, 19.38], [2.79, 9.5, 19.38], [2.79, 4.83, 19.92], [5.58, 6.44, 21.64], [4.06, 8.78, 22.18], [1.53, 8.78, 22.18], [2.79, 6.59, 22.17], [2.79, 8.05, 22.69], [2.79, 8.04, 24.23], [2.77, 4.85, 24.31], [0.03, 6.44, 24.3], [5.57, 6.44, 25.84], [4.31, 5.72, 26.35], [1.24, 5.71, 26.41], [5.57, 7.89, 26.37], [2.78, 8.05, 26.77], [2.79, 14.48, 7.82], [4.04, 11.99, 8.26], [1.53, 12.0, 8.26], [2.78, 9.82, 8.25], [2.79, 11.27, 8.79], [2.78, 11.26, 10.34], [0.0, 12.88, 10.29], [2.79, 14.48, 10.35], [2.79, 14.48, 11.89], [1.53, 13.76, 12.41], [4.05, 13.76, 12.41], [0.0, 11.11, 12.41], [2.79, 11.27, 12.95], [5.58, 12.88, 14.68], [1.26, 10.38, 15.22], [4.32, 10.38, 15.22], [2.79, 13.03, 15.22], [2.79, 14.48, 15.75], [0.0, 9.66, 17.28], [2.79, 11.27, 17.3], [5.58, 12.88, 17.31], [0.0, 12.88, 18.85], [4.32, 12.15, 19.38], [1.26, 12.15, 19.38], [0.0, 14.33, 19.38], [0.0, 9.66, 19.92], [2.79, 11.27, 21.64], [1.26, 13.61, 22.18], [4.3, 13.61, 22.17], [5.57, 11.42, 22.18], [5.57, 12.88, 22.69], [5.56, 12.89, 24.24], [0.01, 9.65, 24.31], [2.74, 11.25, 24.27], [2.77, 11.26, 25.82], [1.53, 10.54, 26.39], [4.04, 10.54, 26.33], [2.78, 12.72, 26.34], [5.56, 12.88, 26.75], [0.0, 19.31, 7.82], [1.26, 16.82, 8.26], [4.32, 16.83, 8.26], [5.57, 14.65, 8.25], [5.57, 16.09, 8.79], [5.57, 16.09, 10.34], [2.79, 17.71, 10.29], [0.0, 19.31, 10.35], [0.0, 0.0, 11.89], [4.32, 18.59, 12.41], [1.26, 18.59, 12.41], [2.79, 15.94, 12.41], [0.0, 16.09, 12.95], [2.79, 17.7, 14.68], [4.05, 15.21, 15.22], [1.53, 15.21, 15.22], [5.58, 17.86, 15.22], [0.0, 19.31, 15.75], [2.79, 14.48, 17.28], [5.58, 16.09, 17.3], [2.79, 17.7, 17.31], [2.79, 17.7, 18.85], [1.53, 16.98, 19.38], [4.05, 16.98, 19.38], [2.79, 19.16, 19.38], [2.79, 14.48, 19.92], [5.58, 16.09, 21.64], [4.06, 18.43, 22.19], [1.54, 18.43, 22.19], [2.8, 16.24, 22.18], [2.8, 17.7, 22.71], [2.81, 17.69, 24.25], [2.77, 14.5, 24.31], [0.05, 16.14, 24.3], [0.02, 16.1, 25.84], [4.32, 15.37, 26.33], [1.26, 15.36, 26.39], [0.01, 17.54, 26.42], [2.81, 17.7, 26.8], [2.68, 11.45, 51.93], [1.49, 13.39, 52.66], [0.34, 13.39, 50.48], [4.47, 11.46, 50.33], [3.09, 11.46, 48.32], [1.64, 13.39, 48.38], [0.33, 13.39, 46.32], [4.47, 11.46, 46.32], [3.11, 11.47, 44.3], [1.67, 13.41, 44.3], [0.33, 13.39, 42.27], [4.47, 11.46, 42.27], [3.11, 11.47, 40.24], [1.67, 13.41, 40.24], [0.33, 13.39, 38.22], [4.47, 11.46, 38.22], [3.11, 11.47, 36.19], [1.67, 13.41, 36.19], [0.31, 13.41, 34.19], [4.45, 11.47, 34.14], [3.13, 11.48, 32.06], [1.67, 13.42, 32.16], [5.43, 13.42, 30.59], [4.22, 11.49, 29.84], [2.68, 15.32, 51.93], [1.49, 17.25, 52.66], [0.34, 17.25, 50.48], [4.47, 15.32, 50.33], [3.09, 15.32, 48.32], [1.64, 17.25, 48.38], [0.33, 17.25, 46.32], [4.47, 15.32, 46.32], [3.11, 15.34, 44.3], [1.67, 17.27, 44.3], [0.33, 17.25, 42.27], [4.47, 15.32, 42.27], [3.11, 15.34, 40.24], [1.67, 17.27, 40.24], [0.33, 17.25, 38.22], [4.47, 15.32, 38.22], [3.11, 15.34, 36.19], [1.67, 17.27, 36.19], [0.32, 17.26, 34.17], [4.43, 15.34, 34.13], [3.14, 15.34, 32.02], [1.67, 17.26, 32.12], [5.47, 17.24, 30.48], [4.23, 15.32, 29.79], [2.68, 19.18, 51.93], [1.49, 1.8, 52.66], [0.34, 1.8, 50.48], [4.47, 19.18, 50.33], [3.09, 19.18, 48.32], [1.64, 1.8, 48.38], [0.33, 1.8, 46.32], [4.47, 19.18, 46.32], [3.11, 19.2, 44.3], [1.67, 1.82, 44.3], [0.33, 1.8, 42.27], [4.47, 19.18, 42.27], [3.11, 19.2, 40.24], [1.67, 1.82, 40.24], [0.33, 1.8, 38.22], [4.47, 19.18, 38.22], [3.11, 19.2, 36.19], [1.67, 1.82, 36.19], [0.31, 1.8, 34.18], [4.44, 19.19, 34.13], [3.14, 19.18, 32.03], [1.68, 1.8, 32.16], [5.47, 1.81, 30.55], [4.27, 19.2, 29.83], [2.68, 3.73, 51.93], [1.49, 5.66, 52.66], [0.34, 5.66, 50.48], [4.47, 3.73, 50.33], [3.09, 3.73, 48.32], [1.64, 5.67, 48.38], [0.33, 5.67, 46.32], [4.47, 3.73, 46.32], [3.11, 3.75, 44.3], [1.67, 5.68, 44.3], [0.33, 5.67, 42.27], [4.47, 3.73, 42.27], [3.11, 3.75, 40.24], [1.67, 5.68, 40.24], [0.33, 5.67, 38.22], [4.47, 3.73, 38.22], [3.11, 3.75, 36.19], [1.67, 5.68, 36.19], [0.32, 5.68, 34.17], [4.45, 3.75, 34.15], [3.12, 3.74, 32.08], [1.69, 5.69, 32.14], [5.52, 5.66, 30.48], [4.23, 3.74, 29.88], [2.68, 7.59, 51.93], [1.49, 9.52, 52.66], [0.34, 9.53, 50.48], [4.47, 7.59, 50.33], [3.09, 7.6, 48.32], [1.64, 9.53, 48.38], [0.33, 9.53, 46.32], [4.47, 7.59, 46.32], [3.11, 7.61, 44.3], [1.67, 9.55, 44.3], [0.33, 9.53, 42.27], [4.47, 7.59, 42.27], [3.11, 7.61, 40.24], [1.67, 9.55, 40.24], [0.33, 9.53, 38.22], [4.47, 7.59, 38.22], [3.11, 7.61, 36.19], [1.67, 9.55, 36.19], [0.32, 9.54, 34.17], [4.44, 7.61, 34.14], [3.15, 7.62, 32.04], [1.69, 9.54, 32.14], [5.5, 9.58, 30.49], [4.32, 7.61, 29.87]], "largest_force_eV_per_A": 0.066}, "run_times": ["structure search with the learned potential PET-MAD and D3 (276 atoms): 891 s on 16 vCPUs (AMD EPYC).", "r²SCAN+rVV10 potentials and edges of a bulk crystal in our DFT code, 2 runs (4 to 13 atoms): 5 to 7 s each on 16 vCPUs (AMD EPYC, Intel Xeon).", "HSE06 band edges of a bulk crystal in our DFT code, 2 runs (4 to 13 atoms): 9 to 21 s each on 16 vCPUs (AMD EPYC, Intel Xeon).", "r²SCAN+rVV10 relaxation of a slab in our DFT code, 2 runs (276 atoms): 1,524 to 1,656 s each on 60 vCPUs (Intel Xeon).", "r²SCAN+rVV10 single point of a slab in our DFT code, 2 runs (276 atoms): 466 to 534 s each on 60 vCPUs (Intel Xeon).", "r²SCAN+rVV10 relaxation of a slab in our DFT code, 3 runs (120 to 156 atoms): 226 to 260 s each on 16 vCPUs (AMD EPYC, Intel Xeon).", "r²SCAN+rVV10 single point of a slab in our DFT code, 3 runs (120 to 156 atoms): 169 to 263 s each on 16 vCPUs (Intel Xeon)."]}